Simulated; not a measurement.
{"material": "P4/mbm Ta₃B₂(100) on I4/mmm Sr₂ZnN₂(110)", "family": "metals on semiconductors and insulators", "design": {"substrate": "Sr2ZnN2", "film": "Ta3B2", "fit": 1}, "method": "One abrupt interface between two stoichiometric slabs in vacuum, at 0 K, with the film strained to the substrate. Indices are on the axes of each space group's standard setting. Each crystal was relaxed beforehand in r²SCAN+rVV10 in VASP. The learned potential PET-MAD ranked its faces and endings, and with D3 chose the arrangement, and but for magnetic metals and some other magnets set the film's thinning and inner displacements and each slab's far face, which DFT holds as they are. r²SCAN+rVV10 in our DFT code (PAW, 480 eV, dipole correction) relaxed up to 6 Å on each side of the interface, and the same atoms of each slab alone, for up to three pairs of endings. The values are those of the pair with the highest work of separation less the cost of its two cuts, which is the potential's less what the bare slabs gain in DFT. Band edges are those of the unstrained bulk crystals in HSE06, plus any spin–orbit shift from r²SCAN in VASP, lined up by the atoms' potentials in each slab's middle, and followed to the interface along any field there.", "check_against_measurements": {"summary": "The barriers were compared with published measurements on 249 pairs, whatever face was measured and with a pair's two barriers related by its measured gap, and were 0.45 eV off for electrons and 0.53 for holes (root mean square), with the largest misses on wide gaps. Their differences between two substrates under one metal beat predicting none, though for electrons only narrowly without the gaps of over 5 eV, but those between two metals on one substrate didn't: they were 0.44 eV off against 0.38, though 70% of those measured at 0.2 eV or more had the right sign. The works were compared with those of 62 pairs, mostly from liquid drops on ceramics or glass and then raised by 28% (the median by which the solid metals' calculated surface energies exceed their liquids' measured surface tensions), and were 0.76 J/m² too high on average, most of all on nitrides, SiC and diamond, and their differences were worse than predicting none (1.04 against 0.54 J/m²). The dipole is unchecked. Where two metals' barriers were calculated to differ by 0.65 eV or more, the measured difference was typically a third of that, so a ranking of metals is the calculation's, and may not hold in real contacts. The 25 electron barriers that were calculated at 0.6 eV or less, with 1.5 eV or more for holes, were 0.5 eV too low on average. About a fifth of the library was added after this comparison: most of its magnets, ordered alloys and semimetals, every crystal of over 24 atoms, and those with Pr, Nd or a noble gas. Eleven electron barriers with those metals, seven of them Cr's, were then 0.77 eV off, or 0.43 without Cr on BN, which was 2.2 eV too low. Three more were stopped unfinished.", "properties": {"electron barrier": {"bar": "missed, with an error in a change of substrate of 0.63 eV, against a bar of 0.40 and 1.31 for predicting no change", "least_change_taken_as_resolved": "0.65 eV"}, "hole barrier": {"bar": "missed, with an error in a change of substrate of 0.80 eV, against a bar of 0.40 and 1.71 for predicting no change", "least_change_taken_as_resolved": "0.8 eV"}}, "failed": {"a barrier's change between two metals on one substrate": "an error of 0.44 eV, against a bar of 0.40 and 0.38 for predicting no change", "work of separation": "an error in a change of 1.04 J/m², against a bar of 0.45 and 0.54 for predicting no change"}}, "known_limit": "Against measurements of liquid metals on crystals with a gap, this method's works of separation did worse than predicting no change. They are those of ideal, clean faces, and can be many times the measured ones, above all on diamond, SiC and nitrides. Our DFT code often warns that a k-mesh, which is shifted off Γ, lacks the crystal's symmetry. For 107 bulk crystals with that warning, the HSE06 gaps were within 0.1 eV of VASP's. Its effect on the slabs is untested.", "warnings": ["Nothing tests how far the two crystals would react in time, or whether this interface could be grown. Other faces, endings or oxygen contents can give very different values."], "caution": "Some of these results are doubtful; see the notes after them.", "substrate": {"formula": "Sr2ZnN2", "space_group": "I4/mmm", "lattice_lengths_A": [3.841, 3.841, 12.784], "face": "(110)", "cells_in_the_ending": 1, "outer_planes_before_relaxing": "Sr₂ZnN₂, Sr₂ZnN₂ at 2.7 Å", "on_the_relaxed_bare_face": "each element's outermost atom lies at a depth of 0.0 Å for Zn, 0.0 Å for Sr and 0.1 Å for N", "hse06_gap_eV": 1.62, "r2scan_rvv10_gap_without_spin_orbit_coupling_eV": 1.08, "spin_orbit_coupling_included": true, "bare_ionisation_energy_eV": 3.82, "bare_electron_affinity_eV": 2.2}, "film": {"formula": "Ta3B2", "space_group": "P4/mbm", "lattice_lengths_A": [6.169, 6.169, 3.28], "face": "(100)", "cells_in_the_ending": 1, "outer_planes_before_relaxing": "Ta, B at 0.4 Å, Ta at 1.1 Å, B at 1.8 Å", "on_the_relaxed_bare_face": "each element's outermost atom lies at a depth of 0.0 Å for Ta and 0.5 Å for B", "note": "The lattice lengths are the unstrained crystal's, and the bare levels the strained film's.", "bare_work_function_eV": 4.27}, "fit": "5 cells of Ta₃B₂(100) on 3 of Sr₂ZnN₂(110), with [01-1] along [1-1-1], in 104.2 Å² and 235 atoms; the film is strained by +3.6% and −0.7% in the plane and −0.5% along its normal", "values": {"electron_barrier_eV": 0.02, "hole_barrier_eV": 1.6, "work_of_separation_J_per_m2": 2.59, "shortest_distance_across_A": 1.98, "interface_dipole_eV": 2.05}, "standard_errors": {"electron_barrier_eV": 0.2, "hole_barrier_eV": 0.2, "interface_dipole_eV": 0.2}, "definitions": {"electron_barrier_eV": "The substrate's conduction edge less the Fermi level.", "hole_barrier_eV": "The Fermi level less the substrate's valence edge.", "work_of_separation_J_per_m2": "The energy to part the interface into two relaxed slabs, with the film still strained.", "shortest_distance_across_A": "The shortest distance between an atom of the substrate and one of the film.", "interface_dipole_eV": "How far joining raises the film's levels against the substrate's, from where a common vacuum level puts them.", "standard_errors": "Rough allowances for tied endings, a field in a slab, charge in r²SCAN's bands or a semimetal's gap on the k-mesh. They aren't statistical, and leave out the method's own error."}, "search": ["the learned potential PET-MAD, with D3's dispersion, relaxed 30 placings of 3 pairs of endings, and has a work of separation of 2.80 J/m² for this one", "Sr₂ZnN₂ ends, before relaxing and in one cell of its face, in Sr₂ZnN₂, Sr₂ZnN₂ at 2.7 Å", "Ta₃B₂ ends, before relaxing and in one cell of its face, in Ta, B at 0.4 Å, Ta at 1.1 Å, B at 1.8 Å"], "other_endings": ["in the same DFT with Ta₃B₂ ending in Ta, B at 0.7 Å, Ta at 1.1 Å, Ta at 2.0 Å, which ranks 0.29 J/m² behind: electron barrier 0.47 eV, hole barrier 1.15 eV, dipole +0.96 eV and work of separation 2.58 J/m², with a bare work function of 3.62 eV for Ta₃B₂ and Ta–N nearest across (its joined cell's furthest atom, of Zn, moved 1.52 Å; less sure, for a rearranged joined cell and the start of a reaction or of mixing)", "in the same DFT with Ta₃B₂ ending in B, Ta at 0.4 Å, Ta at 1.3 Å, B at 1.7 Å, which ranks 0.62 J/m² behind: electron barrier 0.35 eV, hole barrier 1.27 eV, dipole +2.06 eV and work of separation 2.24 J/m², with a bare work function of 4.61 eV for Ta₃B₂ and Ta–N nearest across (its joined cell's furthest atom, of N, moved 2.24 Å; less sure, for a rearranged joined cell and the start of a reaction or of mixing)"], "bonding": "shortest distance across 1.98 Å (Ta–N, the film's atom first); contacts within 1.17 times their covalent radii and 0.7 Å of both atoms' shortest: Ta–N 6.7 per nm² at 1.98–2.15 Å, B–Zn 1.0 per nm² at 2.26 Å, Ta–Zn 2.9 per nm² at 2.74–2.92 Å, B–Sr 2.9 per nm² at 2.92–3.01 Å, Ta–Sr 3.8 per nm² at 3.15–3.48 Å", "structure": {"cell_A": [[2.716, 6.392, 0.0], [-13.581, 6.392, 0.0], [0.0, 0.0, 50.4]], "symbols": "Sr Sr Zn N N Sr Sr Zn N N Sr Sr Zn N N Sr Sr Zn N N Sr Sr Zn N N Sr Sr Zn N N Sr Sr Zn N N Sr Sr Zn N N Sr Sr Zn N N Sr Sr Zn N N Sr Sr Zn N N Sr Sr Zn N N Sr Sr Zn N N Sr Sr Zn N N Sr Sr Zn N N Sr Sr Zn N N Sr Sr Zn N N Sr Sr Zn N N Sr Sr Zn N N Sr Sr Zn N N Sr Sr Zn N N Sr Sr Zn N N Sr Sr Zn N N Sr Sr Zn N N Sr Sr Zn N N Sr Sr Zn N N Sr Sr Zn N N Ta B Ta B Ta Ta B Ta B Ta Ta B Ta B Ta Ta B Ta B Ta Ta B Ta B Ta Ta B Ta B Ta Ta B Ta B Ta Ta B Ta B Ta Ta B Ta B Ta Ta B Ta B Ta Ta B Ta B Ta Ta B Ta B Ta Ta B Ta B Ta Ta B Ta B Ta Ta B Ta B Ta Ta B Ta B Ta Ta B Ta B Ta Ta B Ta B Ta Ta B Ta B Ta Ta B Ta B Ta", "substrate_atoms": 135, "positions_from_the_learned_potential_A": [[-8.15, 10.69, 7.68], [-5.43, 8.48, 7.68], [-8.15, 6.39, 7.62], [-8.15, 8.21, 7.73], [-8.16, 4.57, 7.73], [-8.15, 4.38, 10.36], [-8.15, 8.41, 10.36], [-5.43, 6.39, 10.32], [-5.43, 8.21, 10.32], [-8.15, 10.96, 10.33], [-8.15, 10.76, 13.06], [-5.43, 8.41, 13.06], [-2.72, 6.39, 13.06], [-8.15, 8.22, 13.06], [-8.15, 4.57, 13.06], [-8.15, 4.37, 15.77], [-8.15, 8.41, 15.77], [-5.43, 6.39, 15.77], [-5.43, 8.22, 15.77], [-8.15, 10.96, 15.77], [-8.15, 10.76, 18.49], [-5.43, 8.41, 18.49], [-8.15, 6.39, 18.49], [-8.15, 8.22, 18.49], [-8.15, 4.57, 18.49], [-8.15, 4.37, 21.21], [-8.15, 8.41, 21.21], [-5.43, 6.39, 21.21], [-5.43, 8.22, 21.21], [-8.15, 10.96, 21.21], [-8.15, 10.76, 23.92], [-5.43, 8.41, 23.92], [-8.15, 6.39, 23.92], [-8.15, 8.22, 23.92], [-8.15, 4.57, 23.92], [-8.21, 4.34, 26.71], [-8.16, 8.34, 26.48], [-5.41, 6.35, 26.65], [-5.42, 8.18, 26.58], [-8.18, 10.94, 26.69], [-8.24, 10.5, 29.29], [-5.81, 8.04, 29.19], [-8.56, 6.26, 29.89], [-8.29, 7.8, 28.88], [-8.38, 4.15, 29.6], [0.0, 4.3, 7.68], [-10.86, 8.48, 7.68], [2.71, 6.39, 7.62], [-0.0, 1.82, 7.73], [-10.88, 10.96, 7.73], [-10.87, 10.77, 10.36], [-0.0, 2.02, 10.36], [-10.87, 6.39, 10.32], [-10.87, 8.21, 10.32], [-0.01, 4.57, 10.33], [0.0, 4.37, 13.06], [-10.86, 8.41, 13.06], [-8.15, 6.39, 13.06], [0.0, 1.83, 13.06], [-10.86, 10.96, 13.06], [-10.86, 10.76, 15.77], [0.0, 2.02, 15.77], [-10.86, 6.39, 15.77], [-10.86, 8.22, 15.77], [0.0, 4.57, 15.77], [0.0, 4.37, 18.49], [-10.86, 8.41, 18.49], [0.0, 0.0, 18.49], [0.0, 1.83, 18.49], [-10.86, 10.96, 18.49], [-10.86, 10.76, 21.21], [0.0, 2.02, 21.21], [-10.86, 6.39, 21.21], [-10.86, 8.22, 21.21], [0.0, 4.57, 21.21], [0.0, 4.37, 23.92], [-10.86, 8.41, 23.92], [0.0, 0.0, 23.92], [0.0, 1.83, 23.92], [-10.86, 10.96, 23.92], [-10.82, 10.8, 26.39], [0.02, 2.04, 26.64], [-10.92, 6.38, 26.64], [-10.95, 8.24, 26.57], [0.09, 4.64, 26.59], [0.49, 4.65, 29.09], [-10.76, 8.33, 29.09], [-13.05, 6.52, 30.06], [0.17, 2.18, 29.62], [-11.4, 10.17, 31.17], [-5.43, 4.3, 7.68], [-2.72, 2.09, 7.68], [-2.72, 6.39, 7.62], [-2.72, 8.21, 7.73], [-2.73, 4.57, 7.73], [-2.72, 4.38, 10.36], [-2.72, 8.41, 10.36], [-0.0, 6.39, 10.32], [-2.72, 1.82, 10.32], [-5.44, 4.57, 10.33], [-5.43, 4.37, 13.06], [-2.72, 2.02, 13.06], [2.72, 6.39, 13.06], [-2.72, 8.22, 13.06], [-2.72, 4.57, 13.06], [-2.72, 4.37, 15.77], [-2.72, 8.41, 15.77], [0.0, 6.39, 15.77], [-2.72, 1.83, 15.77], [-5.43, 4.57, 15.77], [-5.43, 4.37, 18.49], [-2.72, 2.02, 18.49], [-2.72, 6.39, 18.49], [-2.72, 8.22, 18.49], [-2.72, 4.57, 18.49], [-2.72, 4.37, 21.21], [-2.72, 8.41, 21.21], [0.0, 6.39, 21.21], [-2.72, 1.83, 21.21], [-5.43, 4.57, 21.21], [-5.43, 4.37, 23.92], [-2.72, 2.02, 23.92], [-2.72, 6.39, 23.92], [-2.72, 8.22, 23.92], [-2.72, 4.57, 23.92], [-2.66, 4.4, 26.66], [-2.75, 8.42, 26.66], [0.02, 6.48, 26.66], [-2.7, 1.91, 26.87], [-5.43, 4.53, 26.89], [-5.71, 4.32, 29.48], [-2.34, 2.15, 29.56], [-2.61, 6.46, 29.47], [-3.26, 8.18, 29.62], [-1.98, 4.73, 29.63], [0.97, 7.15, 42.78], [-10.52, 8.76, 42.33], [-12.52, 7.23, 42.0], [1.92, 5.76, 41.14], [-12.03, 9.73, 40.75], [-0.89, 1.43, 39.91], [-12.0, 7.63, 39.48], [1.33, 5.3, 38.79], [-13.05, 6.79, 38.15], [0.83, 2.78, 37.73], [-1.62, 0.86, 36.83], [-10.62, 8.71, 36.4], [-12.53, 7.21, 35.76], [1.83, 5.7, 35.07], [-12.03, 9.73, 34.67], [-0.92, 1.38, 33.83], [-11.96, 7.66, 33.42], [1.39, 5.21, 32.42], [-13.01, 6.75, 32.3], [0.53, 2.5, 31.51], [-3.92, 3.32, 42.78], [0.88, 4.92, 42.33], [-1.11, 3.4, 42.0], [-2.97, 1.93, 41.14], [-0.62, 5.89, 40.75], [-3.06, 3.99, 39.91], [-0.6, 3.79, 39.48], [-0.84, 7.86, 38.79], [-1.65, 2.96, 38.15], [-1.35, 5.34, 37.73], [-3.79, 3.42, 36.83], [0.8, 4.87, 36.39], [-1.12, 3.37, 35.75], [-3.05, 1.86, 35.09], [-0.61, 5.88, 34.63], [-3.09, 3.95, 33.82], [-0.52, 3.8, 33.37], [-0.83, 7.8, 32.62], [-1.65, 2.94, 32.32], [-1.62, 5.11, 31.58], [-6.1, 5.87, 42.78], [-1.29, 7.48, 42.33], [-3.28, 5.95, 42.0], [-5.14, 4.48, 41.14], [-2.79, 8.45, 40.75], [-5.23, 6.54, 39.91], [-2.77, 6.35, 39.48], [-5.73, 4.02, 38.79], [-3.82, 5.52, 38.15], [-3.52, 7.89, 37.73], [-5.97, 5.98, 36.83], [-1.37, 7.42, 36.4], [-3.29, 5.94, 35.75], [-5.22, 4.44, 35.09], [-2.78, 8.46, 34.66], [-5.24, 6.56, 33.8], [-2.72, 6.38, 33.38], [-5.69, 4.06, 32.68], [-3.81, 5.58, 32.26], [-3.54, 7.89, 31.62], [-8.27, 8.43, 42.78], [-6.18, 3.64, 42.33], [-5.46, 8.51, 42.0], [-7.31, 7.04, 41.14], [-7.68, 4.61, 40.75], [-7.4, 9.1, 39.91], [-4.94, 8.91, 39.48], [-7.9, 6.58, 38.79], [-5.99, 8.07, 38.15], [-8.41, 4.06, 37.73], [-8.14, 8.53, 36.83], [-6.27, 3.6, 36.41], [-5.46, 8.5, 35.76], [-7.39, 7.0, 35.06], [-7.67, 4.65, 34.66], [-7.4, 9.1, 33.79], [-4.85, 8.98, 33.39], [-7.85, 6.64, 32.57], [-5.87, 8.17, 32.23], [-8.48, 4.07, 31.58], [-10.44, 10.99, 42.78], [-8.35, 6.2, 42.33], [-7.63, 11.07, 42.0], [-9.48, 9.6, 41.14], [-9.86, 7.17, 40.75], [-9.58, 11.66, 39.91], [-9.83, 5.07, 39.48], [-10.08, 9.13, 38.79], [-8.16, 10.63, 38.15], [-10.58, 6.62, 37.73], [-10.31, 11.09, 36.83], [-8.44, 6.16, 36.4], [-7.62, 11.05, 35.77], [-9.56, 9.54, 35.08], [-9.85, 7.19, 34.65], [-9.58, 11.63, 33.86], [-9.76, 5.12, 33.44], [-10.18, 9.24, 32.5], [-8.07, 10.68, 32.26], [-10.71, 6.49, 31.82]], "relaxed_positions_A": [[-8.15, 10.69, 7.68], [-5.43, 8.48, 7.68], [-8.15, 6.39, 7.62], [-8.15, 8.21, 7.73], [-8.16, 4.57, 7.73], [-8.15, 4.38, 10.36], [-8.15, 8.41, 10.36], [-5.43, 6.39, 10.32], [-5.43, 8.21, 10.32], [-8.15, 10.96, 10.33], [-8.15, 10.76, 13.06], [-5.43, 8.41, 13.06], [-2.72, 6.39, 13.06], [-8.15, 8.22, 13.06], [-8.15, 4.57, 13.06], [-8.15, 4.37, 15.77], [-8.15, 8.41, 15.77], [-5.43, 6.39, 15.77], [-5.43, 8.22, 15.77], [-8.15, 10.96, 15.77], [-8.15, 10.76, 18.49], [-5.43, 8.41, 18.49], [-8.15, 6.39, 18.49], [-8.15, 8.22, 18.49], [-8.15, 4.57, 18.49], [-8.15, 4.37, 21.21], [-8.15, 8.41, 21.21], [-5.43, 6.39, 21.21], [-5.43, 8.22, 21.21], [-8.15, 10.96, 21.21], [-8.15, 10.76, 23.92], [-5.43, 8.41, 23.92], [-8.15, 6.39, 23.92], [-8.15, 8.22, 23.92], [-8.15, 4.57, 23.92], [-8.2, 4.36, 26.77], [-8.16, 8.36, 26.49], [-5.41, 6.35, 26.64], [-5.42, 8.17, 26.55], [-8.17, 10.95, 26.63], [-8.27, 10.51, 29.31], [-5.81, 8.0, 29.21], [-8.56, 6.24, 29.89], [-8.28, 7.78, 28.84], [-8.43, 4.11, 29.57], [0.0, 4.3, 7.68], [-10.86, 8.48, 7.68], [2.71, 6.39, 7.62], [-0.0, 1.82, 7.73], [-10.88, 10.96, 7.73], [-10.87, 10.77, 10.36], [-0.0, 2.02, 10.36], [-10.87, 6.39, 10.32], [-10.87, 8.21, 10.32], [-0.01, 4.57, 10.33], [0.0, 4.37, 13.06], [-10.86, 8.41, 13.06], [-8.15, 6.39, 13.06], [0.0, 1.83, 13.06], [-10.86, 10.96, 13.06], [-10.86, 10.76, 15.77], [0.0, 2.02, 15.77], [-10.86, 6.39, 15.77], [-10.86, 8.22, 15.77], [0.0, 4.57, 15.77], [0.0, 4.37, 18.49], [-10.86, 8.41, 18.49], [0.0, 0.0, 18.49], [0.0, 1.83, 18.49], [-10.86, 10.96, 18.49], [-10.86, 10.76, 21.21], [0.0, 2.02, 21.21], [-10.86, 6.39, 21.21], [-10.86, 8.22, 21.21], [0.0, 4.57, 21.21], [0.0, 4.37, 23.92], [-10.86, 8.41, 23.92], [0.0, 0.0, 23.92], [0.0, 1.83, 23.92], [-10.86, 10.96, 23.92], [-10.82, 10.8, 26.42], [0.02, 2.03, 26.71], [-10.91, 6.4, 26.64], [-10.93, 8.25, 26.55], [0.1, 4.65, 26.56], [0.48, 4.68, 29.12], [-10.75, 8.32, 29.12], [-13.13, 6.55, 30.02], [0.18, 2.2, 29.58], [-11.38, 10.15, 31.16], [-5.43, 4.3, 7.68], [-2.72, 2.09, 7.68], [-2.72, 6.39, 7.62], [-2.72, 8.21, 7.73], [-2.73, 4.57, 7.73], [-2.72, 4.38, 10.36], [-2.72, 8.41, 10.36], [-0.0, 6.39, 10.32], [-2.72, 1.82, 10.32], [-5.44, 4.57, 10.33], [-5.43, 4.37, 13.06], [-2.72, 2.02, 13.06], [2.72, 6.39, 13.06], [-2.72, 8.22, 13.06], [-2.72, 4.57, 13.06], [-2.72, 4.37, 15.77], [-2.72, 8.41, 15.77], [0.0, 6.39, 15.77], [-2.72, 1.83, 15.77], [-5.43, 4.57, 15.77], [-5.43, 4.37, 18.49], [-2.72, 2.02, 18.49], [-2.72, 6.39, 18.49], [-2.72, 8.22, 18.49], [-2.72, 4.57, 18.49], [-2.72, 4.37, 21.21], [-2.72, 8.41, 21.21], [0.0, 6.39, 21.21], [-2.72, 1.83, 21.21], [-5.43, 4.57, 21.21], [-5.43, 4.37, 23.92], [-2.72, 2.02, 23.92], [-2.72, 6.39, 23.92], [-2.72, 8.22, 23.92], [-2.72, 4.57, 23.92], [-2.65, 4.43, 26.73], [-2.75, 8.41, 26.71], [0.02, 6.49, 26.65], [-2.69, 1.92, 26.8], [-5.46, 4.53, 26.85], [-5.69, 4.29, 29.5], [-2.36, 2.18, 29.56], [-2.62, 6.46, 29.41], [-3.23, 8.2, 29.61], [-1.99, 4.72, 29.56], [0.95, 7.14, 42.79], [-10.54, 8.74, 42.33], [-12.53, 7.22, 42.01], [1.91, 5.75, 41.14], [-12.04, 9.71, 40.76], [-0.9, 1.42, 39.92], [-12.02, 7.62, 39.49], [1.32, 5.29, 38.8], [-13.07, 6.78, 38.16], [0.81, 2.77, 37.73], [-1.63, 0.85, 36.84], [-10.63, 8.7, 36.39], [-12.54, 7.21, 35.77], [1.82, 5.69, 35.08], [-12.02, 9.74, 34.65], [-0.94, 1.38, 33.83], [-11.98, 7.65, 33.42], [1.36, 5.19, 32.42], [-13.03, 6.75, 32.26], [0.49, 2.5, 31.51], [-3.94, 3.3, 42.79], [0.87, 4.91, 42.33], [-1.12, 3.38, 42.01], [-2.98, 1.91, 41.14], [-0.63, 5.88, 40.76], [-3.07, 3.97, 39.92], [-0.61, 3.78, 39.49], [-0.86, 7.84, 38.8], [-1.66, 2.95, 38.16], [-1.36, 5.32, 37.73], [-3.8, 3.41, 36.84], [0.78, 4.87, 36.39], [-1.14, 3.37, 35.77], [-3.06, 1.85, 35.09], [-0.61, 5.89, 34.63], [-3.11, 3.94, 33.83], [-0.55, 3.8, 33.39], [-0.86, 7.8, 32.6], [-1.66, 2.94, 32.29], [-1.65, 5.08, 31.56], [-6.11, 5.86, 42.79], [-1.3, 7.46, 42.33], [-3.3, 5.94, 42.01], [-5.15, 4.47, 41.14], [-2.81, 8.44, 40.76], [-5.24, 6.53, 39.92], [-2.78, 6.34, 39.49], [-5.74, 4.01, 38.8], [-3.83, 5.5, 38.16], [-3.53, 7.88, 37.73], [-5.98, 5.96, 36.84], [-1.39, 7.42, 36.39], [-3.31, 5.94, 35.77], [-5.23, 4.43, 35.09], [-2.77, 8.46, 34.65], [-5.24, 6.56, 33.8], [-2.72, 6.38, 33.42], [-5.72, 4.08, 32.64], [-3.8, 5.6, 32.24], [-3.53, 7.88, 31.63], [-8.28, 8.42, 42.79], [-6.19, 3.63, 42.33], [-5.47, 8.5, 42.01], [-7.32, 7.03, 41.14], [-7.69, 4.6, 40.76], [-7.42, 9.09, 39.92], [-4.96, 8.89, 39.49], [-7.92, 6.56, 38.8], [-6.0, 8.06, 38.16], [-8.42, 4.05, 37.73], [-8.15, 8.52, 36.84], [-6.28, 3.59, 36.4], [-5.47, 8.5, 35.77], [-7.4, 6.99, 35.07], [-7.65, 4.65, 34.65], [-7.39, 9.1, 33.79], [-4.85, 8.97, 33.41], [-7.91, 6.63, 32.55], [-5.85, 8.17, 32.21], [-8.48, 4.06, 31.56], [-10.45, 10.97, 42.79], [-8.36, 6.19, 42.33], [-7.64, 11.05, 42.01], [-9.5, 9.58, 41.14], [-9.87, 7.16, 40.76], [-9.59, 11.64, 39.92], [-9.84, 5.06, 39.49], [-10.09, 9.12, 38.8], [-8.18, 10.62, 38.16], [-10.59, 6.6, 37.73], [-10.32, 11.08, 36.84], [-8.45, 6.16, 36.39], [-7.63, 11.04, 35.77], [-9.56, 9.52, 35.09], [-9.84, 7.18, 34.65], [-9.6, 11.61, 33.85], [-9.74, 5.1, 33.44], [-10.19, 9.23, 32.49], [-8.05, 10.66, 32.24], [-10.72, 6.48, 31.84]], "largest_force_eV_per_A": 0.029}, "notes_on_the_results": {"warnings": ["The Fermi level has reached r²SCAN's own conduction band, whose carriers hold it back, so the barriers are less sure. The edges are read just behind the relaxed atoms.", "The joined cell has rearranged, moving an atom of N in Sr₂ZnN₂ by 2.0 Å, and another search could end elsewhere.", "The crystals have begun to react or mix, and the values include that. These atoms have lost at least half of their shortest bonds to their own crystal, and are bonded to the other: 1 Zn of Sr₂ZnN₂ (from N to B) and 1 N of Sr₂ZnN₂ (from Zn to Ta)."]}, "run_times": ["structure search with the learned potential PET-MAD and D3 (235 atoms): 460 s on 16 vCPUs (AMD EPYC).", "r²SCAN+rVV10 potentials and edges of a bulk crystal in our DFT code (5 atoms): 4 s on 16 vCPUs (AMD EPYC).", "HSE06 band edges of a bulk crystal in our DFT code (5 atoms): 6 s on 16 vCPUs (AMD EPYC).", "r²SCAN+rVV10 relaxation of a slab in our DFT code, 7 runs (100 to 235 atoms): 102 to 1,140 s each on 16 vCPUs (AMD EPYC, Intel Xeon).", "r²SCAN+rVV10 single point of a slab in our DFT code, 3 runs (235 atoms): 300 to 428 s each on 60 vCPUs (Intel Xeon).", "r²SCAN+rVV10 single point of a slab in our DFT code, 4 runs (100 to 135 atoms): 34 to 206 s each on 16 vCPUs (AMD EPYC)."]}